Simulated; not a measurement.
{"property": "local vibrational modes of a defect", "host": "wurtzite ZnO", "formula": "ZnO", "defect": "Al on a site of Zn paired with Na on a site of Zn", "symbol": "Al_Zn–Na_Zn", "charge": "0", "space_group_of_the_host": "P6_3mc", "series": ["Local modes of Al on a site of Zn paired with another defect, in wurtzite ZnO", "Local modes of Al_Zn–Na_Zn in wurtzite ZnO, by charge", "Local modes of Al_Zn–Na_Zn(0) across hosts"], "method": "Every value is calculated by DFT, and not measured, in the plane-wave PAW program VASP 6.6.1, and is in the meta-GGA r²SCAN unless it's under another method's name. The cell has 72 sites, on the lattice of r²SCAN in our DFT code, with one mean-value k-point, a cutoff of 500 eV and the PAW files Al, Na_pv, O_GW_new and Zn_GW. Each run began with a rough one in PBEsol. The form and spin that it starts from were the lowest at this charge in HSE06, in a search of many sites, shapes and spins in our DFT code, on an earlier build, in which this charge is stable for some Fermi levels. That leaves out states whose carrier spreads into the host's bands. Such a search misses a lower form in about 4% of cases. r²SCAN relaxed that start, and moved the light atom (Al#1) by ±0.02 Å along three axes. The other force constants began as the perfect supercell's in r²SCAN, with guessed springs for new bonds. Those that a local mode needs were then calculated, by further moves along it, until at least 95% of it lay along calculated moves. That analysis is by our own code. To compare methods, the screened hybrid HSE06 and the GGAs PBEsol and RPBE were each set to relax the defect in that cell, and to move it there along the highest of those modes, up to three (only the highest of a degenerate set), allowing for a small change in their shape. All keep that one lattice. Each method's own would change its values. There is no dispersion term, spin–orbit coupling, temperature or zero-point expansion of the lattice.", "lab_check": "For modes of heavier atoms, r²SCAN passed a check against 45 measured lines in semiconductors, with none in an oxide. It found no mode for one. Its harmonic values of the rest were 2.0% off on average and 9% at worst, and its changes between defects in one host were 8% off, with the right sign in 269 of the 270 that were over 3%. HSE06 was about 2% off, and PBEsol and RPBE 3 to 4% too low. Over both H and heavier atoms, 45 isotope shifts were 4.6% off. Most of the measured lines were read in abstracts, reviews and tables, and no mode in a gap of the host's bands was among them.", "known_error": "In 95 defects in oxides, nitrides and other crystals with wide gaps, a cell of about twice this size changed local modes by 0.5% on average and 2.6% at most, but for one that relaxed otherwise. A 2×2×2 k-mesh changed those of about 120 defects by 0.2% on average and 3% at most. Harder PAW files at 950 eV changed 115 defects' modes by 0.5% on average and 7% at most. Moving every atom changed three defects' by at most 0.2%. A mode near a band's edge can count as local in one cell and not in another, and one can be missed if it's weakly localised, above all in a gap, or if it lies mostly on a displaced neighbour. Under 1,000 cm⁻¹ HSE06's values, which come from its forces, are now and then rough. ", "definitions": "A local mode here lies outside the perfect crystal's phonon bands (over 1% above their top, or in a gap and 2.5% clear of them), and has at least 30% of its kinetic energy on the light atoms and their neighbours. The defect's other atoms may have modes of their own, which are given apart, and only where they were calculated and lie over 2% above the bands. The point group is that of the atoms within about 3 Å of the defect, to 0.05 Å. Modes that it makes degenerate are given as one, at their mean, since the cell's shape and its k-points can split them, and can lower the point group too. Wavenumbers are harmonic unless they're called anharmonic, and are for each element's commonest isotope. Whether a mode shows in infrared absorption or Raman scattering isn't calculated. A light atom's force constants and own wavenumbers are with every other atom held, along its three principal axes, and aren't lines of a spectrum. Its quartiles are those of the wavenumbers among which its kinetic energy along that axis is shared once all atoms move. Inside the host's bands these are rough, since they rest mostly on the perfect crystal's force constants, and are no sharp lines. A small v is a vacancy.", "structure_in_r²SCAN": {"shape": "One Na lies on a 4-fold site of Zn, with 4 O at 2.17 to 2.22 Å. One Al lies on a 4-fold site of Zn, with 4 O at 1.75 to 1.80 Å. Those two atoms are 3.28 Å apart.", "point_group": "C1", "atoms_Å": {"Al#1": "0.000 0.000 0.000", "O#2": "-1.351 -0.919 -0.627", "O#3": "1.498 -0.810 -0.557", "O#4": "-0.025 1.706 -0.554", "O#5": "-0.023 0.020 1.797", "Na#6": "-3.283 0.003 -0.026", "Zn#7": "-1.659 -0.912 2.618", "Zn#8": "1.577 -2.764 0.011"}, "largest_force_left_eV/Å": 0.001}, "electrons_in_r²SCAN": {"net_spin_μB": 0, "least_gap_within_one_spin_at_the_k_point_eV": 2.36, "energies_of_other_net_spins_above_it_unrelaxed_eV": {"2 μB": 2.35}}, "top_of_the_host's_phonon_bands_in_r²SCAN": "584 cm⁻¹, from the force constants of a perfect cell of 140 sites. Those lack the long-range field of the longest longitudinal optical waves, which may lie higher, or in a gap. Without that field a gap among the optical bands can also close, and a mode in it then isn't listed.", "local_modes": [{"r²SCAN_wavenumber_cm⁻¹": 765, "degeneracy": 1, "lies": "31% above the host's phonon bands", "motion": "It mainly stretches O#2–Al#1.", "shares_of_its_kinetic_energy": {"O#2": 0.6, "Al#1": 0.36}, "moves_for_a_longest_of_1": {"Al#1": "0.44 0.34 0.21", "O#2": "-0.75 -0.56 -0.37", "O#4": "-0.02 -0.11 0.02", "O#5": "-0.02 -0.02 -0.07"}, "changes_of_bonds_with_those_moves": {"Al#1–O#2": 1.59, "Al#1–O#3": -0.17, "Al#1–O#4": -0.37, "Al#1–O#5": -0.28}, "direction_of_Al#1's_move": "69° from the c axis", "isotopes_in_r²SCAN": [{"change": "¹⁸O in place of ¹⁶O at O#2", "wavenumber_cm⁻¹": 740, "shift_cm⁻¹": -24.9}], "by_method_cm⁻¹": {"r²SCAN": 765, "HSE06": 769, "PBEsol": 739, "RPBE": 764}, "methods'_range_as_%_of_their_mean": 3.9}, {"r²SCAN_wavenumber_cm⁻¹": 692, "degeneracy": 1, "lies": "19% above the host's phonon bands", "motion": "It mainly stretches O#3–Al#1.", "shares_of_its_kinetic_energy": {"O#3": 0.42, "Al#1": 0.38, "O#4": 0.12}, "moves_for_a_longest_of_1": {"Al#1": "-0.50 0.51 0.16", "O#3": "0.86 -0.42 -0.28", "O#4": "0.04 -0.51 0.16", "O#5": "0.04 -0.04 -0.17"}, "changes_of_bonds_with_those_moves": {"Al#1–O#3": 1.69, "Al#1–O#4": -0.99, "Al#1–O#5": -0.34}, "direction_of_Al#1's_move": "78° from the c axis", "isotopes_in_r²SCAN": [{"change": "¹⁸O in place of ¹⁶O at O#3", "wavenumber_cm⁻¹": 683, "shift_cm⁻¹": -9.1}], "by_method_cm⁻¹": {"r²SCAN": 692, "HSE06": 695, "PBEsol": 668, "RPBE": 693}, "methods'_range_as_%_of_their_mean": 3.9}, {"r²SCAN_wavenumber_cm⁻¹": 680, "degeneracy": 1, "lies": "16% above the host's phonon bands", "shares_of_its_kinetic_energy": {"Al#1": 0.36, "O#4": 0.26, "O#5": 0.25, "O#3": 0.04}, "moves_for_a_longest_of_1": {"Al#1": "0.14 0.40 -0.81", "O#2": "0.08 0.02 0.10", "O#3": "-0.34 0.13 0.16", "O#4": "-0.02 -0.93 0.35", "O#5": "-0.02 -0.01 0.99"}, "changes_of_bonds_with_those_moves": {"Al#1–O#3": -0.58, "Al#1–O#4": -1.63, "Al#1–O#5": 1.8}, "direction_of_Al#1's_move": "28° from the c axis", "by_method_cm⁻¹": {"r²SCAN": 680, "HSE06": 682, "PBEsol": 654, "RPBE": 680}, "methods'_range_as_%_of_their_mean": 4.0}, {"r²SCAN_wavenumber_cm⁻¹": 662, "degeneracy": 1, "lies": "13% above the host's phonon bands", "motion": "It's mostly a motion of other atoms, with under a tenth of its kinetic energy on Al#1.", "shares_of_its_kinetic_energy": {"O#5": 0.38, "O#4": 0.26, "O#3": 0.19, "O#2": 0.08, "Al#1": 0.05}, "moves_for_a_longest_of_1": {"Al#1": "-0.14 -0.15 -0.20", "O#2": "-0.34 -0.28 -0.17", "O#3": "0.63 -0.28 -0.18", "O#4": "0.04 0.80 -0.24", "O#5": "0.03 0.04 1.00"}, "changes_of_bonds_with_those_moves": {"Al#1–O#2": 0.21, "Al#1–O#3": 0.69, "Al#1–O#4": 0.91, "Al#1–O#5": 1.2}}, {"r²SCAN_wavenumber_cm⁻¹": 325, "degeneracy": 1, "lies": "in the gap between the host's phonon bands, from 269 to 379 cm⁻¹", "shares_of_its_kinetic_energy": {"Al#1": 0.26, "Na#6": 0.12, "O#2": 0.12, "O#5": 0.07, "O#4": 0.07, "O#3": 0.05}, "moves_for_a_longest_of_1": {"Al#1": "0.74 0.58 0.33", "O#2": "0.71 0.42 0.29", "O#3": "0.47 0.26 0.12", "O#4": "0.45 0.48 0.13", "O#5": "0.47 0.39 0.31", "Na#6": "-0.71 0.15 0.11", "Zn#7": "-0.06 -0.03 0.04"}, "changes_of_bonds_with_those_moves": {"Al#1–O#2": 0.13}, "direction_of_Al#1's_move": "71° from the c axis"}, {"r²SCAN_wavenumber_cm⁻¹": 310, "degeneracy": 1, "lies": "in the gap between the host's phonon bands, from 269 to 379 cm⁻¹", "shares_of_its_kinetic_energy": {"Al#1": 0.28, "O#4": 0.15, "O#3": 0.12, "Zn#8": 0.07, "Na#6": 0.06, "O#5": 0.05}, "moves_for_a_longest_of_1": {"Al#1": "-0.48 0.87 -0.12", "O#2": "-0.13 0.28 -0.02", "O#3": "-0.41 0.72 0.06", "O#4": "-0.44 0.84 -0.09", "O#5": "-0.23 0.49 -0.10", "Na#6": "0.49 -0.07 -0.09", "Zn#7": "0.00 -0.05 0.02", "Zn#8": "0.07 -0.31 0.05"}, "direction_of_Al#1's_move": "83° from the c axis"}, {"r²SCAN_wavenumber_cm⁻¹": 307, "degeneracy": 1, "lies": "in the gap between the host's phonon bands, from 269 to 379 cm⁻¹", "shares_of_its_kinetic_energy": {"Al#1": 0.28, "O#5": 0.15, "O#4": 0.08, "O#3": 0.08, "Zn#7": 0.06, "Na#6": 0.03, "O#2": 0.02}, "moves_for_a_longest_of_1": {"Al#1": "0.24 0.10 -0.97", "O#2": "0.02 0.00 -0.35", "O#3": "0.24 -0.06 -0.65", "O#4": "0.16 0.16 -0.66", "O#5": "0.22 0.13 -0.91", "Na#6": "-0.30 0.12 0.02", "Zn#7": "-0.19 -0.11 0.20"}, "direction_of_Al#1's_move": "15° from the c axis"}], "light_atoms_in_r²SCAN": [{"atom": "Al#1", "neighbours_Å": {"O#2": 1.75, "O#3": 1.792, "O#4": 1.794, "O#5": 1.797}, "principal_axes": [{"axis": "-0.70 -0.63 -0.35", "force_constant_eV/Å²": 29.0, "own_wavenumber_cm⁻¹": 541, "quartiles_cm⁻¹": [320, 430, 770]}, {"axis": "-0.70 0.71 0.11", "force_constant_eV/Å²": 24.6, "own_wavenumber_cm⁻¹": 498, "quartiles_cm⁻¹": [310, 430, 690]}, {"axis": "-0.17 -0.32 0.93", "force_constant_eV/Å²": 23.5, "own_wavenumber_cm⁻¹": 487, "quartiles_cm⁻¹": [310, 380, 680]}]}], "bonds_by_method_Å": {"mean from Al#1 to O#2, O#3, O#4 and O#5": {"r²SCAN": 1.784, "HSE06": 1.782, "PBEsol": 1.794, "RPBE": 1.784}}, "host_crystal": {"primitive_cell_Å": ["3.2354 0.0000 0.0000", "-1.6177 2.8020 0.0000", "0.0000 0.0000 5.2115"], "supercell_matrices": {"72 sites": [[-1, -3, -1], [1, 3, -1], [3, 0, -1]]}}, "run_times": ["r²SCAN relaxation, force constants and local modes, in VASP, in the small cell (72 atoms): 5,379 s on 16 vCPUs (Intel Xeon).", "HSE06 relaxation and displacements, in VASP, in the small cell (72 atoms): 2,773 s on 32 vCPUs (Intel Xeon).", "PBEsol relaxation and displacements, in VASP, in the small cell (72 atoms): 1,288 s on 16 vCPUs (AMD EPYC).", "RPBE relaxation and displacements, in VASP, in the small cell (72 atoms): 964 s on 16 vCPUs (AMD EPYC).", "r²SCAN single point at another spin, in VASP, in the small cell (72 atoms): 356 s on 16 vCPUs (Intel Xeon)."]}